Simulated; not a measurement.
{"formula": "PS", "space_group": "P2_1/c", "property": "band gap", "method": {"name": "HSE06, without phonons or spin–orbit coupling, but for the values that name the coupling", "program": "dft", "known_error": "In our tests on 150 semiconductors to which it gave 1 to 4 eV, HSE06 missed the measured gap by 0.3 eV on average, and was up to about 1 eV too narrow in ionic ones."}, "notes": ["HSE06's band edges were sought on its k-mesh, at points where the ground state's bands lie at or near their edges, and where its own levels pointed to a narrower gap. So a place that symmetry doesn't fix is usually taken from those bands, and is only rough.", "Coordinates of k are in the reciprocal axes of the conventional cell."], "values": {"band_gap_eV": 3.15, "gap_type": "indirect", "valence_top_at": "Γ", "conduction_bottom_at": "near k = (0.47, 0.29, 0.01)", "least_direct_gap_eV": 3.29, "least_direct_gap_at": "near k = (0.49, 0.27, 0.01)", "band_gap_with_spin_orbit_eV": 3.15}, "structure": {"cell": {"a": 10.85, "b": 7.05, "c": 11.09, "beta": 115.17}, "sites": [["P", "4e", 0.1695, 0.1983, 0.2424], ["P", "4e", 0.1734, 0.6307, 0.2985], ["P", "4e", 0.2672, 0.0014, 0.154], ["P", "4e", 0.3303, 0.6817, 0.9428], ["S", "4e", 0.1158, 0.714, 0.6176], ["S", "4e", 0.2032, 0.056, 0.4238], ["S", "4e", 0.3165, 0.0785, 0.7997], ["S", "4e", 0.432, 0.6038, 0.8246]], "relaxed_in": "r²SCAN+rVV10", "starting_structure": "a guess, made by putting other elements into another crystal's structure, and relaxing or resizing it with learned potentials"}, "ground_state": {"method": "r²SCAN+rVV10", "program": "dft", "energy_above_hull_meV_per_atom": 0, "band_gap_eV": 2.47, "magnetic_order": "none"}, "notes_on_the_results": {"notes": ["Spin–orbit coupling doesn't change the gap in r²SCAN on this structure, and so is taken not to change HSE06's."]}, "run_times": {"this_property": ["HSE06 single point with band energies (32 atoms, 18 k-points, bands at 9 k-points): 48 s on 32 vCPUs (AMD EPYC).", "r²SCAN single point (32 atoms, 18 k-points): 18 s on 4 vCPUs (AMD EPYC).", "r²SCAN single point (32 atoms, 48 k-points): 9 s on 16 vCPUs (AMD EPYC).", "r²SCAN single point with band energies, 4 runs (32 atoms, 18 k-points): from 7 s (bands at 15 k-points) to 21 s (bands at 60 k-points) on 16 vCPUs (AMD EPYC), summing to 65 s.", "r²SCAN+SOC single point with band energies (32 atoms, 18 k-points, with a search for the band edges over many further k-points): 33 s on 16 vCPUs (AMD EPYC).", "Together these used 55 vCPU-minutes.", "Of these, the runs added for a study of the band edges with spin–orbit coupling (methods run: r²SCAN, r²SCAN+SOC) used 30 vCPU-minutes.", "A calculation may also rest on runs that weren't added for it."]}}